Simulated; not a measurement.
{"series": "Single impacts of Ar at 25 eV on a monolayer of WSe₂, along the normal", "what_changes": "the aim", "about": "These values are gathered from the members' own records, and the series may have further members that aren't given here. A pair of members is compared in the methods that have both. The methods disagree on it if two put it in opposite orders, each by more than any stated margin, and it's otherwise too close to tell if one is within that margin. Signs are counted likewise. A percentage is null where the mean size is within the margin. Agreement between methods doesn't show that they're right.", "quantities": [{"quantity": "the share of its energy that the projectile takes away, in %", "methods_and_checks": ["Each value is from one trajectory of a neutral atom into a slab at rest, by Born–Oppenheimer dynamics in VASP in the functional that is named. It hasn't been checked against measurements. The periodic cells are small, which can change what leaves and the damage. Such cells were tested against much larger ones with Ar, on a learned potential. Where either cell lost an atom off its top, both lost as many in about 70%. The counts of broken bonds differed by 28% of their mean. Bonds are judged by distance."], "members": [{"member": "a point 0.1 Å from the highest W atom", "note": "In r²SCAN: The Ar is reflected, and keeps 6.00 eV (24.0% of its energy). Nothing else leaves within 313 fs. No bond is left broken or new.", "r²SCAN": 24.0}, {"member": "a point 0.1 Å from the highest atom, which is Se", "note": "In r²SCAN: The Ar is reflected, and keeps 3.54 eV (14.1% of its energy). Knocked out through the back: Se. Once relaxed, atoms of the slab that have moved by over 1 Å: 1 Se (it began level with the host's top), of which 1 took a like atom's place. The furthest move is 3.50 Å. Bonds between its remaining atoms that are broken: none. New ones: none. Its own record lists a doubt.", "r²SCAN": 14.1}, {"member": "a point 0.1 Å from the middle of the widest gap between the top atoms", "note": "In r²SCAN: The Ar is reflected, and keeps 4.86 eV (19.4% of its energy). Nothing else leaves within 318 fs. No bond is left broken or new.", "r²SCAN": 19.4}, {"member": "point 1 of an evenly scattered sequence", "note": "In r²SCAN: The Ar is reflected, and keeps 6.98 eV (27.9% of its energy). Nothing else leaves within 373 fs. No bond is left broken or new.", "r²SCAN": 27.9}, {"member": "point 2 of an evenly scattered sequence", "note": "In r²SCAN: The Ar is reflected, and keeps 6.18 eV (24.7% of its energy). Nothing else leaves within 495 fs. No bond is left broken or new.", "r²SCAN": 24.7, "PBEsol": 23.0, "RPBE": 25.5}]}, {"quantity": "the projectile's greatest depth beneath the host's highest atom, in Å", "methods_and_checks": ["Each value is from one trajectory of a neutral atom into a slab at rest, by Born–Oppenheimer dynamics in VASP in the functional that is named. It hasn't been checked against measurements."], "members": [{"member": "a point 0.1 Å from the highest W atom", "r²SCAN": -0.18}, {"member": "a point 0.1 Å from the highest atom, which is Se", "note": "Its own record lists a doubt.", "r²SCAN": -1.35}, {"member": "a point 0.1 Å from the middle of the widest gap between the top atoms", "r²SCAN": 0.48}, {"member": "point 1 of an evenly scattered sequence", "r²SCAN": -1.21}, {"member": "point 2 of an evenly scattered sequence", "r²SCAN": -0.55, "PBEsol": -0.5, "RPBE": -0.56}]}, {"quantity": "the greatest kinetic energy of any of the slab's atoms, in eV", "methods_and_checks": ["Each value is from one trajectory of a neutral atom into a slab at rest, by Born–Oppenheimer dynamics in VASP in the functional that is named. It hasn't been checked against measurements."], "members": [{"member": "a point 0.1 Å from the highest W atom", "r²SCAN": 2.83}, {"member": "a point 0.1 Å from the highest atom, which is Se", "note": "Its own record lists a doubt.", "r²SCAN": 14.85}, {"member": "a point 0.1 Å from the middle of the widest gap between the top atoms", "r²SCAN": 2.3}, {"member": "point 1 of an evenly scattered sequence", "r²SCAN": 11.7}, {"member": "point 2 of an evenly scattered sequence", "r²SCAN": 5.79, "PBEsol": 5.9, "RPBE": 5.86}]}, {"quantity": "the potential energy at the step with the greatest force on the projectile, in eV", "methods_and_checks": ["Single points in VASP on structures from one r²SCAN trajectory for each member, counted from the slab at rest and the projectile far away. All the methods share those structures, and what an impact leaves is partly chance, so their agreement doesn't make a jump between members a trend. No such energy has been checked against a measurement."], "members": [{"member": "a point 0.1 Å from the highest W atom", "r²SCAN": 17.21, "r²SCAN+rVV10": 17.0, "PBEsol": 15.81, "RPBE": 17.77}, {"member": "a point 0.1 Å from the highest atom, which is Se", "note": "Its own record lists a doubt.", "r²SCAN": 17.33, "r²SCAN+rVV10": 17.16, "PBEsol": 16.61, "RPBE": 17.77}, {"member": "a point 0.1 Å from the middle of the widest gap between the top atoms", "r²SCAN": 12.12, "r²SCAN+rVV10": 11.93, "PBEsol": 11.08, "RPBE": 12.53}, {"member": "point 1 of an evenly scattered sequence", "r²SCAN": 15.85, "r²SCAN+rVV10": 15.68, "PBEsol": 15.14, "RPBE": 16.31}, {"member": "point 2 of an evenly scattered sequence", "r²SCAN": 12.19, "r²SCAN+rVV10": 12.02, "PBEsol": 11.43, "RPBE": 12.65}], "agreement": {"margin": 0.2, "all methods": {"on_each_member's_sign": {"agree": 5, "disagree": 0}, "on_each_pair's_order": {"agree": 8, "disagree": 0, "too_close_to_tell": 2}}, "r²SCAN+rVV10 against r²SCAN": {"on_each_member's_sign": {"agree": 5, "disagree": 0}, "on_each_pair's_order": {"agree": 8, "disagree": 0, "too_close_to_tell": 2}, "mean_difference": -0.182, "mean_absolute_difference_as_percent_of_the_mean_size": 1.2, "mean_absolute_difference_in_changes_between_members_as_percent_of_their_mean_size": 0.6}, "PBEsol against r²SCAN": {"on_each_member's_sign": {"agree": 5, "disagree": 0}, "on_each_pair's_order": {"agree": 8, "disagree": 0, "too_close_to_tell": 2}, "mean_difference": -0.926, "mean_absolute_difference_as_percent_of_the_mean_size": 6.2, "mean_absolute_difference_in_changes_between_members_as_percent_of_their_mean_size": 11.0}, "RPBE against r²SCAN": {"on_each_member's_sign": {"agree": 5, "disagree": 0}, "on_each_pair's_order": {"agree": 8, "disagree": 0, "too_close_to_tell": 2}, "mean_difference": 0.466, "mean_absolute_difference_as_percent_of_the_mean_size": 3.1, "mean_absolute_difference_in_changes_between_members_as_percent_of_their_mean_size": 2.1}}}]}